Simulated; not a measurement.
{"capacitor": "A film of tetragonal (P4mm) BaTiO₃ (001), 17 cation planes thick, ending in BaO, at the polar bulk's lattice, between Ni-ended NiAl(001) electrodes", "model": "It's a periodic stack at 0 K, which starts as one domain with abrupt, coherent interfaces, though the search may move their outermost anions. One slab of the electrode joins the film's top to the next image's bottom, which shorts the capacitor. The cell's area is 15.7 Å², each plane has 1 of the film's cations, and the electrodes are strained onto it. All but three planes at each face of the film move sideways as one, so in its middle the octahedra can't tilt, nor the film polarise in its plane. Each electrode is centred on the fourfold axis of a simple perovskite's cell, and the stack is held to whatever symmetry it has.", "method": "Plane-wave PAW DFT in VASP 6.6.1 at 520 eV, with 6 irreducible k-points, Gaussian smearing of 0.15 eV and no spin. For each face the learned potential PET-MAD proposed structures, from the registries that keep a simple perovskite's fourfold axis, at one orientation of the electrode. Where it found several low ones, they were ranked by three DFT steps each, in a film of 9 cation planes whose middle was held as in the bulk. The whole stack's atoms and its third cell vector were then relaxed in r²SCAN+rVV10, with PET-MAD proposing the steps. Every other method is a single point on that structure. A barrier is the distance from the Fermi level to the film's band edge, extrapolated to its outermost cations along the straight line of the electrostatic potential at its middle's atoms, whose slope is the field. In a polar (001) fluorite that line is fitted with a tail from each face, which falls to 31% a plane, so its field is the one that the middle would have without the faces' distortions. r²SCAN+rVV10's edges are those of a crystal that repeats the film's middle, on a Γ-centred mesh and without spin–orbit coupling. Each other method's edges are those, moved by its difference from r²SCAN+rVV10 in the bulk. r²SCAN+rVV10, PBEsol, LDA and RPBE, whose gaps are too small, are each self-consistent in the whole stack. The values with HSE06's edges keep r²SCAN+rVV10's potential and Fermi level in the stack. Here HSE06 is also self-consistent in the whole stack, electrode included, on a coarser mesh of 3 irreducible k-points. Its difference from r²SCAN+rVV10 on that mesh is added to r²SCAN+rVV10's values on the usual one. A hybrid isn't reliable in metals, so neither HSE06 value is a reference for the other. As a second code, Quantum ESPRESSO 7.5 repeats PBEsol on the same structure and k-points, with PseudoDojo's norm-conserving pseudopotentials at 84 Ry.", "known_errors": "These ideal interfaces miss our marks against measured ones, which are rough, oxidised and full of defects. Our 52 barriers with HSE06's edges are a mean of 0.6 eV (28%) off, counting three that we couldn't calculate as wholly wrong, and their changes between electrodes 0.47 eV (94%), with 71% of signs right. In GaN the Fermi level always came out too near the valence band, by up to 1.2 eV. In our own tests, HSE06 in the whole stack differed from its edges alone by a mean of 0.15 eV, and by up to 0.7 (25%). An electrode twice as thick moved two stacks' barriers by up to 0.07 eV (3%), and Quantum ESPRESSO matched VASP's PBEsol barriers to a mean of 0.01 eV (under 1%). Faces of nearly the same energy can have very different barriers, and the search can miss a lower one. Between HfO₂, Hf₀.₅Zr₀.₅O₂ and ZrO₂ on one electrode, beyond the usual shift between those films, 30% of the barriers differed by over 0.25 eV (14% of their mean), and the worst by 2.5 eV, which can reverse the change on switching. So such a difference may come from the face that was found, and not from the film or electrode.", "numerical_checks": "The relaxation took 6 DFT points, and left a largest force of 0.015 eV/Å. A single point with spin ended with moments of up to 0.44 µB, on Ni, and an energy 0.029 eV a cell lower. A finer k-mesh moves PBEsol's barriers by up to 0.015 eV (0.8% of its gap), and the voltage across the film from -0.208 to -0.187 V (by 10%). Spin moves r²SCAN+rVV10's barriers by up to 0.047 eV (2.1% of its gap), and the voltage across the film from -0.228 to -0.265 V (by 16%).", "doubts": ["Some of these results are doubtful; see the notes after them."], "the_film's_bulk": {"lattice": "stress-free", "atoms_in_its_cell": 5, "that_cell's_r²SCAN+rVV10_edges_A": [3.965, 3.965, 4.061], "angles_deg": [90.0, 90.0, 90.0], "gaps_eV": {"r²SCAN+rVV10": 2.23, "PBEsol": 1.83, "LDA": 1.78, "RPBE": 1.91, "TASK": 2.62, "HSE06": 3.33}, "the_polar_phase's_r²SCAN+rVV10_polarisation_across_the_film_uC_per_cm2": 34.4, "its_PBEsol_optical_permittivity": 5.65}, "the_electrodes": {"crystal": "CsCl-type NiAl", "face": "Ni-ended NiAl(001)", "r²SCAN+rVV10_bulk_a_b_c_A": [2.857, 2.857, 2.857], "principal_strains_to_fit_the_film_percent": [-1.8, -1.8], "atomic_planes": 7, "atoms_in_its_first_plane": {"Ni": 2}}, "outcome_polarised_upwards": "It stays polar, with 93% of the bulk's polarisation across its middle.", "barriers_at_the_bottom_and_top_eV": {"HSE06's edges on r²SCAN+rVV10's line-up": {"for_electrons": [1.06, 0.83], "for_holes": [2.27, 2.5]}, "r²SCAN+rVV10": {"for_electrons": [0.67, 0.44], "for_holes": [1.55, 1.78]}, "PBEsol": {"for_electrons": [0.54, 0.34], "for_holes": [1.28, 1.48]}, "LDA": {"for_electrons": [0.49, 0.26], "for_holes": [1.28, 1.51]}, "RPBE": {"for_electrons": [0.59, 0.38], "for_holes": [1.31, 1.52]}, "HSE06 in the whole stack": {"for_electrons": [1.2, 0.9], "for_holes": [2.13, 2.43]}, "PBEsol in Quantum ESPRESSO": {"for_electrons": [0.54, 0.36], "for_holes": [1.28, 1.46]}}, "upward_field_in_the_film_MV_per_cm": {"r²SCAN+rVV10": -0.7, "PBEsol": -0.6, "LDA": -0.7, "RPBE": -0.6, "HSE06 in the whole stack": -0.9, "PBEsol in Quantum ESPRESSO": -0.5}, "barriers_on_the_coarser_mesh_eV": {"r²SCAN+rVV10": {"for_electrons": [0.75, 0.51], "for_holes": [1.47, 1.71]}, "HSE06": {"for_electrons": [1.28, 0.97], "for_holes": [2.04, 2.36]}}, "notes_on_the_results": {"doubts": ["In this stack, in LDA a band edge at a face is within 0.3 eV of the Fermi level or past it, which may pin that method there."]}, "run_times": ["search for an interface's structure with the learned potential PET-MAD, 2 runs (31 atoms): 25 s each on 8 vCPUs (Intel Xeon).", "first relaxation of a capacitor with the learned potential PET-MAD, 3 runs (36 to 56 atoms): 13 to 15 s each on 8 vCPUs (AMD EPYC, Intel Xeon).", "PBEsol single points of a capacitor, and of a crystal that repeats its film's middle, in Quantum ESPRESSO (56 atoms): 605 s on 32 vCPUs (Intel Xeon)."]}